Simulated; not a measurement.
{"series": "Reactions with CH3OH in the gas: protolysis, by its H–CH3O, at a precursor's dmap", "what_changes": "the precursor, which may be a fragment of one or the product of its earlier exchanges, and may never have been made", "about": "These values are gathered from the members' own records, and the series may have further members that aren't given here. A pair of members is compared in the methods that have both. The methods disagree on it if two put it in opposite orders, each by more than any stated margin, and it's otherwise too close to tell if one is within that margin. Signs are counted likewise. A percentage is null where the mean size is within the margin. Agreement between methods doesn't show that they're right.", "quantities": [{"quantity": "the reaction's enthalpy at 298 K, in kJ/mol", "methods_and_checks": ["Single points in def2-TZVPD in PySCF, on ωB97X-D3(BJ) structures (or in a few cases ωB97X-V's) that the learned potential OrbMol-v2 proposed, with harmonic thermal terms. Each is one reaction of free molecules in the gas, which was listed by rule, and the pair may react faster in another way. Against measurements on small molecules, ωB97M-V missed three of our five marks. Its reaction enthalpies are off by 7 kJ/mol on average (8%) in 27 cases with no transition metal, which passed, and by 20 (24%) in 14 with one, which missed. Its 16 rates of abstraction are off threefold on average, which passed. Its 12 other rates are off twentyfold, and their changes between like cases by 106%, which missed. The worst are its only two of transition metals: Ti(NMe2)4 with NH3 is ten million times too slow, for no known reason, and Fe(CO)4 with H2, which changes spin, 20,000 times too fast. Its 20 activation energies are off by 7 kJ/mol (42%), which missed. In that order CCSD(T), which lacks that Ti case, is off by 6%, 16%, elevenfold, eightfold and 21%. Four more cases have no calculated rate. Nearly all the rates are of silanes and germanes, and none is of Mo, W, Ru, Rh or Ir, nor of an exchange between centres, a silylation, an addition to an oxo or a transfer of O."], "members": [{"member": "Cu(dmap)2 + CH3OH → Cu(CH3O)(dmap) + Hdmap (dmap is 1-dimethylamino-2-propoxide, C5H12NO)", "note": "Its own record has doubts.", "ωB97M-V": 92.0, "PW6B95-D3(BJ)": 87.4, "PBE0-D3(BJ)": 85.1, "r²SCAN-D4": 88.2}, {"member": "Ni(dmap)2 + CH3OH → Ni(CH3O)(dmap) + Hdmap (dmap is 1-dimethylamino-2-propoxide, C5H12NO) (Ni(CH3O)(dmap) as a triplet)", "note": "Its own record has doubts.", "ωB97M-V": 90.2, "PW6B95-D3(BJ)": 85.1, "PBE0-D3(BJ)": 75.2, "r²SCAN-D4": 92.2}], "agreement": {"margin": 4.0, "all methods": {"on_each_member's_sign": {"agree": 2, "disagree": 0}, "on_each_pair's_order": {"agree": 0, "disagree": 0, "too_close_to_tell": 1}}, "PW6B95-D3(BJ) against ωB97M-V": {"on_each_member's_sign": {"agree": 2, "disagree": 0}, "on_each_pair's_order": {"agree": 0, "disagree": 0, "too_close_to_tell": 1}, "mean_difference": -4.85, "mean_absolute_difference_as_percent_of_the_mean_size": 5.3, "mean_absolute_difference_in_changes_between_members_as_percent_of_their_mean_size": null}, "PBE0-D3(BJ) against ωB97M-V": {"on_each_member's_sign": {"agree": 2, "disagree": 0}, "on_each_pair's_order": {"agree": 0, "disagree": 0, "too_close_to_tell": 1}, "mean_difference": -11.0, "mean_absolute_difference_as_percent_of_the_mean_size": 12.0, "mean_absolute_difference_in_changes_between_members_as_percent_of_their_mean_size": null}, "r²SCAN-D4 against ωB97M-V": {"on_each_member's_sign": {"agree": 2, "disagree": 0}, "on_each_pair's_order": {"agree": 0, "disagree": 0, "too_close_to_tell": 1}, "mean_difference": -0.9, "mean_absolute_difference_as_percent_of_the_mean_size": 3.2, "mean_absolute_difference_in_changes_between_members_as_percent_of_their_mean_size": null}}}, {"quantity": "the enthalpy of the fastest path's highest saddle over the free reactants at 298 K, in kJ/mol", "methods_and_checks": ["Single points in def2-TZVPD in PySCF, on ωB97X-D3(BJ) structures (or in a few cases ωB97X-V's) that the learned potential OrbMol-v2 proposed, with harmonic thermal terms. Each is one reaction of free molecules in the gas, which was listed by rule, and the pair may react faster in another way. Against measurements on small molecules, ωB97M-V missed three of our five marks. Its reaction enthalpies are off by 7 kJ/mol on average (8%) in 27 cases with no transition metal, which passed, and by 20 (24%) in 14 with one, which missed. Its 16 rates of abstraction are off threefold on average, which passed. Its 12 other rates are off twentyfold, and their changes between like cases by 106%, which missed. The worst are its only two of transition metals: Ti(NMe2)4 with NH3 is ten million times too slow, for no known reason, and Fe(CO)4 with H2, which changes spin, 20,000 times too fast. Its 20 activation energies are off by 7 kJ/mol (42%), which missed. In that order CCSD(T), which lacks that Ti case, is off by 6%, 16%, elevenfold, eightfold and 21%. Four more cases have no calculated rate. Nearly all the rates are of silanes and germanes, and none is of Mo, W, Ru, Rh or Ir, nor of an exchange between centres, a silylation, an addition to an oxo or a transfer of O."], "members": [{"member": "Cu(dmap)2 + CH3OH → Cu(CH3O)(dmap) + Hdmap (dmap is 1-dimethylamino-2-propoxide, C5H12NO)", "note": "Its own record has doubts.", "ωB97M-V": -7.8, "PW6B95-D3(BJ)": -4.6, "PBE0-D3(BJ)": -8.1, "r²SCAN-D4": -11.0}, {"member": "Ni(dmap)2 + CH3OH → Ni(CH3O)(dmap) + Hdmap (dmap is 1-dimethylamino-2-propoxide, C5H12NO) (Ni(CH3O)(dmap) as a triplet)", "note": "Its own record has doubts.", "ωB97M-V": -37.8, "PW6B95-D3(BJ)": -28.9, "PBE0-D3(BJ)": -40.9, "r²SCAN-D4": -29.8}], "agreement": {"margin": 4.0, "all methods": {"on_each_member's_sign": {"agree": 2, "disagree": 0}, "on_each_pair's_order": {"agree": 1, "disagree": 0}}, "PW6B95-D3(BJ) against ωB97M-V": {"on_each_member's_sign": {"agree": 2, "disagree": 0}, "on_each_pair's_order": {"agree": 1, "disagree": 0}, "mean_difference": 6.05, "mean_absolute_difference_as_percent_of_the_mean_size": 26.5, "mean_absolute_difference_in_changes_between_members_as_percent_of_their_mean_size": 19.0}, "PBE0-D3(BJ) against ωB97M-V": {"on_each_member's_sign": {"agree": 2, "disagree": 0}, "on_each_pair's_order": {"agree": 1, "disagree": 0}, "mean_difference": -1.7, "mean_absolute_difference_as_percent_of_the_mean_size": 7.5, "mean_absolute_difference_in_changes_between_members_as_percent_of_their_mean_size": 9.3}, "r²SCAN-D4 against ωB97M-V": {"on_each_member's_sign": {"agree": 2, "disagree": 0}, "on_each_pair's_order": {"agree": 1, "disagree": 0}, "mean_difference": 2.4, "mean_absolute_difference_as_percent_of_the_mean_size": 24.6, "mean_absolute_difference_in_changes_between_members_as_percent_of_their_mean_size": 37.3}}}]}